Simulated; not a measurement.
{"material": "P-42₁c Pd₄Se(100) on R-3m Ba₃V₂O₈(01-12)", "family": "metals on semiconductors and insulators", "design": {"substrate": "Ba3V2O8", "film": "Pd4Se", "fit": 1}, "method": "One abrupt interface between two stoichiometric slabs in vacuum, at 0 K, with the film strained to the substrate. Indices are on the axes of each space group's standard setting. Each crystal was relaxed beforehand in r²SCAN+rVV10 in VASP. The learned potential PET-MAD ranked its faces and endings, and with D3 chose the arrangement, and but for magnetic metals and some other magnets set the film's thinning and inner displacements and each slab's far face, which DFT holds as they are. r²SCAN+rVV10 in our DFT code (PAW, 480 eV, dipole correction) relaxed up to 6 Å on each side of the interface, and the same atoms of each slab alone, for up to three pairs of endings. The values are those of the pair with the highest work of separation less the cost of its two cuts, which is the potential's less what the bare slabs gain in DFT. Band edges are those of the unstrained bulk crystals in HSE06, plus any spin–orbit shift from r²SCAN in VASP, lined up by the atoms' potentials in each slab's middle, and followed to the interface along any field there.", "check_against_measurements": {"summary": "The barriers were compared with published measurements on 249 pairs, whatever face was measured and with a pair's two barriers related by its measured gap, and were 0.45 eV off for electrons and 0.53 for holes (root mean square), with the largest misses on wide gaps. Their differences between two substrates under one metal beat predicting none, though for electrons only narrowly without the gaps of over 5 eV, but those between two metals on one substrate didn't: they were 0.44 eV off against 0.38, though 70% of those measured at 0.2 eV or more had the right sign. The works were compared with those of 62 pairs, mostly from liquid drops on ceramics or glass and then raised by 28% (the median by which the solid metals' calculated surface energies exceed their liquids' measured surface tensions), and were 0.76 J/m² too high on average, most of all on nitrides, SiC and diamond, and their differences were worse than predicting none (1.04 against 0.54 J/m²). The dipole is unchecked. Where two metals' barriers were calculated to differ by 0.65 eV or more, the measured difference was typically a third of that, so a ranking of metals is the calculation's, and may not hold in real contacts. The 25 electron barriers that were calculated at 0.6 eV or less, with 1.5 eV or more for holes, were 0.5 eV too low on average. About a fifth of the library was added after this comparison: most of its magnets, ordered alloys and semimetals, every crystal of over 24 atoms, and those with Pr, Nd or a noble gas. Eleven electron barriers with those metals, seven of them Cr's, were then 0.77 eV off, or 0.43 without Cr on BN, which was 2.2 eV too low. Three more were stopped unfinished.", "properties": {"electron barrier": {"bar": "missed, with an error in a change of substrate of 0.63 eV, against a bar of 0.40 and 1.31 for predicting no change", "least_change_taken_as_resolved": "0.65 eV"}, "hole barrier": {"bar": "missed, with an error in a change of substrate of 0.80 eV, against a bar of 0.40 and 1.71 for predicting no change", "least_change_taken_as_resolved": "0.8 eV"}}, "failed": {"a barrier's change between two metals on one substrate": "an error of 0.44 eV, against a bar of 0.40 and 0.38 for predicting no change", "work of separation": "an error in a change of 1.04 J/m², against a bar of 0.45 and 0.54 for predicting no change"}}, "known_limit": "Against measurements of liquid metals on crystals with a gap, this method's works of separation did worse than predicting no change. They are those of ideal, clean faces, and can be many times the measured ones, above all on diamond, SiC and nitrides. Our DFT code often warns that a k-mesh, which is shifted off Γ, lacks the crystal's symmetry. For 107 bulk crystals with that warning, the HSE06 gaps were within 0.1 eV of VASP's. Its effect on the slabs is untested.", "warnings": ["Nothing tests how far the two crystals would react in time, or whether this interface could be grown. Other faces, endings or oxygen contents can give very different values."], "caution": "Some of these results are doubtful; see the notes after them.", "substrate": {"formula": "Ba3V2O8", "space_group": "R-3m", "lattice_lengths_A": [5.751, 5.751, 21.286], "face": "(01-12)", "cells_in_the_ending": 1, "outer_planes_before_relaxing": "BaO, O at 0.5 Å, V at 1.2 Å, BaO₄ at 2.1 Å", "on_the_relaxed_bare_face": "each element's outermost atom lies at a depth of 0.0 Å for O, 0.5 Å for Ba and 1.2 Å for V", "hse06_gap_eV": 5.34, "r2scan_rvv10_gap_without_spin_orbit_coupling_eV": 4.16, "spin_orbit_coupling_included": true, "bare_ionisation_energy_eV": 6.84, "bare_electron_affinity_eV": 1.5}, "film": {"formula": "Pd4Se", "space_group": "P-42_1c", "lattice_lengths_A": [5.255, 5.255, 5.677], "face": "(100)", "cells_in_the_ending": 1, "outer_planes_before_relaxing": "Pd, Pd₂ at 0.6 Å, Pd at 1.3 Å, Se at 2.0 Å", "on_the_relaxed_bare_face": "each element's outermost atom lies at a depth of 0.0 Å for Pd and 0.4 Å for Se", "note": "The lattice lengths are the unstrained crystal's, and the bare levels the strained film's.", "bare_work_function_eV": 5.03}, "fit": "3 cells of Pd₄Se(100) on 2 of Ba₃V₂O₈(01-12), with [001] along [2-1-10], in 90.1 Å² and 179 atoms; the film is strained by +1.3% and −0.6% in the plane and −0.3% along its normal", "values": {"electron_barrier_eV": 1.98, "hole_barrier_eV": 3.36, "work_of_separation_J_per_m2": 0.83, "shortest_distance_across_A": 2.04, "interface_dipole_eV": 1.55}, "standard_errors": {}, "definitions": {"electron_barrier_eV": "The substrate's conduction edge less the Fermi level.", "hole_barrier_eV": "The Fermi level less the substrate's valence edge.", "work_of_separation_J_per_m2": "The energy to part the interface into two relaxed slabs, with the film still strained.", "shortest_distance_across_A": "The shortest distance between an atom of the substrate and one of the film.", "interface_dipole_eV": "How far joining raises the film's levels against the substrate's, from where a common vacuum level puts them."}, "search": ["the learned potential PET-MAD, with D3's dispersion, relaxed 32 placings of 2 pairs of endings, and has a work of separation of 0.91 J/m² for this one", "Ba₃V₂O₈ ends, before relaxing and in one cell of its face, in BaO, O at 0.5 Å, V at 1.2 Å, BaO₄ at 2.1 Å", "Pd₄Se ends, before relaxing and in one cell of its face, in Pd, Pd₂ at 0.6 Å, Pd at 1.3 Å, Se at 2.0 Å"], "other_endings": ["in the same DFT with Pd₄Se ending in Se, Pd at 0.7 Å, Pd₂ at 1.3 Å, Pd at 2.0 Å, which ranks 0.29 J/m² behind: electron barrier 2.70 eV, hole barrier 2.65 eV, dipole +0.95 eV and work of separation 0.54 J/m², with a bare work function of 5.15 eV for Pd₄Se and Pd–O nearest across (its joined cell's furthest atom, of O, moved 1.01 Å)"], "bonding": "shortest distance across 2.04 Å (Pd–O, the film's atom first); contacts within 1.17 times their covalent radii and 0.7 Å of both atoms' shortest: Pd–O 4.4 per nm² at 2.04–2.33 Å, Pd–Ba 4.4 per nm² at 3.08–3.65 Å", "structure": {"cell_A": [[5.751, 0.0, 0.0], [0.0, 15.667, 0.0], [0.0, 0.0, 44.8]], "symbols": "O Ba O V O O Ba O O V O Ba O O Ba O V O O Ba O O V O Ba O O Ba O V O O Ba O O V O Ba O O Ba O V O O Ba O O V O Ba O O Ba O V O O Ba O O V O Ba O O Ba O V O O Ba O O V O Ba O O Ba O V O O Ba O O V O Ba O O Ba O V O O Ba O O V O Ba O Se Pd Pd Pd Pd Se Pd Pd Pd Pd Se Pd Pd Pd Pd Se Pd Pd Pd Pd Se Pd Pd Pd Pd Se Pd Pd Pd Pd Se Pd Pd Pd Pd Se Pd Pd Pd Pd Se Pd Pd Pd Pd Se Pd Pd Pd Pd Se Pd Pd Pd Pd Se Pd Pd Pd Pd Se Pd Pd Pd Pd Se Pd Pd Pd Pd Se Pd Pd Pd Pd", "substrate_atoms": 104, "positions_from_the_learned_potential_A": [[5.74, 6.18, 6.52], [2.87, 5.49, 7.09], [5.72, 1.03, 7.33], [5.74, 7.28, 7.81], [1.46, 3.85, 8.62], [4.29, 3.85, 8.63], [2.88, 1.53, 8.85], [4.3, 7.01, 8.78], [1.45, 7.02, 8.76], [0.0, 3.64, 9.5], [0.0, 2.11, 10.26], [2.88, 5.39, 10.61], [5.75, 4.82, 10.75], [2.87, 0.28, 11.18], [0.0, 7.56, 11.33], [2.88, 3.01, 11.67], [2.88, 1.48, 12.4], [4.27, 5.93, 13.09], [1.48, 5.93, 13.09], [0.0, 3.61, 13.24], [1.48, 1.3, 13.38], [4.27, 1.3, 13.38], [2.88, 5.74, 14.07], [2.88, 4.2, 14.79], [5.75, 7.49, 15.09], [2.88, 6.95, 15.29], [0.0, 2.38, 15.69], [2.88, 1.84, 15.9], [0.0, 5.14, 16.19], [0.0, 3.59, 16.91], [1.4, 0.2, 17.6], [4.35, 0.2, 17.6], [2.88, 5.72, 17.75], [4.35, 3.41, 17.89], [1.4, 3.41, 17.89], [0.0, 0.02, 18.58], [5.75, 6.31, 19.3], [2.87, 1.75, 19.62], [0.03, 1.21, 19.82], [2.91, 4.52, 20.2], [0.01, 3.96, 20.36], [2.8, 7.26, 20.74], [2.92, 5.7, 21.44], [4.22, 2.33, 21.96], [1.49, 2.02, 22.57], [5.6, 15.59, 22.21], [1.49, 5.45, 22.34], [4.41, 5.55, 22.28], [3.09, 2.09, 23.22], [3.68, 0.74, 24.07], [0.11, 4.0, 23.96], [3.2, 3.5, 24.2], [5.74, 14.02, 6.52], [2.87, 13.32, 7.09], [5.72, 8.87, 7.33], [5.74, 15.11, 7.81], [1.46, 11.68, 8.62], [4.29, 11.69, 8.63], [2.88, 9.37, 8.85], [4.3, 14.84, 8.78], [1.45, 14.86, 8.76], [0.0, 11.47, 9.5], [0.0, 9.95, 10.26], [2.88, 13.22, 10.61], [5.75, 12.66, 10.75], [2.87, 8.11, 11.18], [0.0, 15.39, 11.33], [2.88, 10.85, 11.67], [2.88, 9.32, 12.4], [4.27, 13.76, 13.09], [1.48, 13.76, 13.09], [0.0, 11.45, 13.24], [1.48, 9.13, 13.38], [4.27, 9.13, 13.38], [2.88, 13.58, 14.07], [2.88, 12.03, 14.79], [5.75, 15.33, 15.09], [2.88, 14.79, 15.29], [0.0, 10.21, 15.69], [2.88, 9.67, 15.9], [0.0, 12.97, 16.19], [0.0, 11.43, 16.91], [1.4, 8.04, 17.6], [4.35, 8.04, 17.6], [2.88, 13.56, 17.75], [4.35, 11.24, 17.89], [1.4, 11.24, 17.89], [0.0, 7.85, 18.58], [5.74, 14.15, 19.3], [2.88, 9.61, 19.61], [5.74, 9.05, 19.81], [2.83, 12.38, 20.23], [5.72, 11.8, 20.38], [2.91, 15.11, 20.9], [2.81, 13.53, 21.52], [4.25, 9.97, 22.36], [1.47, 10.21, 22.07], [0.16, 7.77, 22.16], [1.33, 13.33, 22.37], [4.24, 13.26, 22.43], [2.74, 9.91, 23.18], [2.38, 8.36, 23.82], [5.59, 11.73, 24.0], [2.73, 11.14, 24.38], [1.52, 4.27, 38.28], [3.47, 5.5, 37.44], [0.64, 6.15, 37.02], [5.4, 3.58, 36.83], [2.48, 2.95, 36.47], [4.44, 1.67, 35.68], [2.44, 5.4, 34.93], [5.29, 4.95, 34.38], [0.66, 2.32, 34.26], [3.5, 2.83, 33.74], [1.52, 4.24, 33.03], [3.5, 5.64, 32.35], [0.63, 6.17, 31.81], [5.3, 3.55, 31.63], [2.45, 3.09, 31.07], [4.33, 1.59, 30.52], [2.44, 5.58, 29.68], [5.2, 4.89, 29.26], [0.55, 2.1, 29.25], [3.27, 2.16, 28.47], [1.55, 4.0, 28.14], [4.03, 5.87, 26.93], [1.13, 6.01, 26.9], [5.24, 3.37, 26.94], [2.62, 3.53, 26.15], [1.52, 9.49, 38.28], [3.47, 10.72, 37.44], [0.64, 11.37, 37.02], [5.4, 8.8, 36.83], [2.48, 8.17, 36.47], [4.44, 6.89, 35.68], [2.44, 10.62, 34.93], [5.29, 10.18, 34.38], [0.66, 7.54, 34.26], [3.5, 8.06, 33.74], [1.52, 9.46, 33.03], [3.5, 10.86, 32.35], [0.63, 11.39, 31.81], [5.3, 8.78, 31.63], [2.45, 8.28, 31.11], [4.41, 6.87, 30.43], [2.3, 10.67, 29.61], [5.24, 10.13, 29.24], [0.59, 7.62, 29.09], [3.39, 8.04, 28.46], [1.52, 9.41, 27.53], [3.66, 10.54, 27.01], [0.47, 11.53, 27.04], [5.35, 8.32, 26.52], [2.65, 8.03, 25.87], [1.52, 14.71, 38.28], [3.47, 0.27, 37.44], [0.64, 0.93, 37.02], [5.4, 14.03, 36.83], [2.48, 13.39, 36.47], [4.44, 12.11, 35.68], [2.44, 0.18, 34.93], [5.29, 15.4, 34.38], [0.66, 12.76, 34.26], [3.5, 13.28, 33.74], [1.52, 14.68, 33.03], [3.5, 0.41, 32.35], [0.63, 0.95, 31.81], [5.3, 14.0, 31.63], [2.5, 13.51, 31.1], [4.35, 12.06, 30.37], [1.91, 15.38, 29.17], [4.79, 15.4, 29.04], [0.57, 12.98, 29.25], [3.46, 13.03, 28.29], [2.31, 14.78, 26.85], [4.05, 0.77, 26.29], [1.04, 1.17, 26.7], [5.68, 14.17, 26.76], [2.59, 12.75, 25.71]], "relaxed_positions_A": [[5.74, 6.18, 6.52], [2.87, 5.49, 7.09], [5.72, 1.03, 7.33], [5.74, 7.28, 7.81], [1.46, 3.85, 8.62], [4.29, 3.85, 8.63], [2.88, 1.53, 8.85], [4.3, 7.01, 8.78], [1.45, 7.02, 8.76], [0.0, 3.64, 9.5], [0.0, 2.11, 10.26], [2.88, 5.39, 10.61], [5.75, 4.82, 10.75], [2.87, 0.28, 11.18], [0.0, 7.56, 11.33], [2.88, 3.01, 11.67], [2.88, 1.48, 12.4], [4.27, 5.93, 13.09], [1.48, 5.93, 13.09], [0.0, 3.61, 13.24], [1.48, 1.3, 13.38], [4.27, 1.3, 13.38], [2.88, 5.74, 14.07], [2.88, 4.2, 14.79], [5.75, 7.49, 15.09], [2.88, 6.95, 15.29], [0.0, 2.38, 15.69], [2.88, 1.84, 15.9], [0.0, 5.14, 16.19], [0.0, 3.59, 16.91], [1.4, 0.2, 17.6], [4.35, 0.2, 17.6], [2.88, 5.72, 17.75], [4.35, 3.41, 17.89], [1.4, 3.41, 17.89], [0.0, 0.02, 18.58], [5.75, 6.32, 19.3], [2.87, 1.75, 19.63], [0.03, 1.21, 19.82], [2.91, 4.5, 20.2], [0.03, 3.96, 20.38], [2.81, 7.24, 20.69], [2.92, 5.71, 21.42], [4.24, 2.33, 21.95], [1.49, 2.07, 22.5], [5.61, 15.61, 22.23], [1.48, 5.47, 22.32], [4.41, 5.56, 22.26], [3.08, 2.11, 23.2], [3.62, 0.73, 24.03], [0.09, 4.06, 23.97], [3.2, 3.54, 24.16], [5.74, 14.02, 6.52], [2.87, 13.32, 7.09], [5.72, 8.87, 7.33], [5.74, 15.11, 7.81], [1.46, 11.68, 8.62], [4.29, 11.69, 8.63], [2.88, 9.37, 8.85], [4.3, 14.84, 8.78], [1.45, 14.86, 8.76], [0.0, 11.47, 9.5], [0.0, 9.95, 10.26], [2.88, 13.22, 10.61], [5.75, 12.66, 10.75], [2.87, 8.11, 11.18], [0.0, 15.39, 11.33], [2.88, 10.85, 11.67], [2.88, 9.32, 12.4], [4.27, 13.76, 13.09], [1.48, 13.76, 13.09], [0.0, 11.45, 13.24], [1.48, 9.13, 13.38], [4.27, 9.13, 13.38], [2.88, 13.58, 14.07], [2.88, 12.03, 14.79], [5.75, 15.33, 15.09], [2.88, 14.79, 15.29], [0.0, 10.21, 15.69], [2.88, 9.67, 15.9], [0.0, 12.97, 16.19], [0.0, 11.43, 16.91], [1.4, 8.04, 17.6], [4.35, 8.04, 17.6], [2.88, 13.56, 17.75], [4.35, 11.24, 17.89], [1.4, 11.24, 17.89], [0.0, 7.85, 18.58], [5.75, 14.15, 19.29], [2.88, 9.62, 19.61], [5.75, 9.06, 19.8], [2.83, 12.37, 20.23], [5.72, 11.81, 20.4], [2.92, 15.1, 20.86], [2.83, 13.52, 21.51], [4.27, 10.02, 22.26], [1.48, 10.21, 22.08], [0.15, 7.78, 22.14], [1.36, 13.34, 22.38], [4.26, 13.26, 22.4], [2.8, 9.92, 23.14], [2.52, 8.33, 23.72], [5.64, 11.74, 24.02], [2.81, 11.14, 24.34], [1.46, 4.23, 38.26], [3.41, 5.46, 37.42], [0.58, 6.11, 37.01], [5.34, 3.55, 36.82], [2.42, 2.91, 36.46], [4.38, 1.63, 35.67], [2.37, 5.37, 34.92], [5.23, 4.92, 34.37], [0.6, 2.28, 34.25], [3.44, 2.8, 33.72], [1.46, 4.2, 33.01], [3.43, 5.6, 32.34], [0.57, 6.13, 31.79], [5.24, 3.52, 31.61], [2.39, 3.02, 31.09], [4.27, 1.55, 30.5], [2.38, 5.45, 29.69], [5.13, 4.84, 29.24], [0.5, 2.12, 29.23], [3.22, 2.23, 28.47], [1.46, 4.0, 28.06], [4.1, 5.88, 26.89], [1.23, 6.03, 26.83], [5.17, 3.36, 26.9], [2.58, 3.48, 26.1], [1.46, 9.45, 38.26], [3.41, 10.68, 37.42], [0.58, 11.34, 37.01], [5.34, 8.77, 36.82], [2.42, 8.14, 36.46], [4.38, 6.85, 35.67], [2.37, 10.59, 34.92], [5.23, 10.14, 34.37], [0.6, 7.5, 34.25], [3.44, 8.02, 33.72], [1.46, 9.42, 33.01], [3.43, 10.82, 32.34], [0.57, 11.36, 31.79], [5.24, 8.74, 31.61], [2.37, 8.24, 31.09], [4.34, 6.84, 30.41], [2.26, 10.63, 29.64], [5.25, 10.07, 29.25], [0.58, 7.55, 29.05], [3.39, 7.98, 28.46], [1.58, 9.35, 27.55], [3.71, 10.59, 27.09], [0.6, 11.48, 27.05], [5.38, 8.36, 26.51], [2.7, 8.08, 25.8], [1.46, 14.68, 38.26], [3.41, 0.24, 37.42], [0.58, 0.89, 37.01], [5.34, 13.99, 36.82], [2.42, 13.36, 36.46], [4.38, 12.07, 35.67], [2.37, 0.14, 34.92], [5.23, 15.36, 34.37], [0.6, 12.72, 34.25], [3.44, 13.24, 33.72], [1.46, 14.65, 33.01], [3.43, 0.38, 32.34], [0.57, 0.91, 31.79], [5.24, 13.96, 31.61], [2.44, 13.46, 31.11], [4.3, 12.01, 30.35], [1.87, 15.4, 29.21], [4.76, 15.38, 29.03], [0.52, 12.97, 29.23], [3.35, 13.05, 28.32], [2.19, 14.72, 26.88], [3.95, 0.69, 26.34], [0.96, 1.12, 26.71], [5.57, 14.08, 26.77], [2.7, 12.76, 25.69]], "largest_force_eV_per_A": 0.064}, "notes_on_the_results": {"warnings": ["Alone, the slab of Pd₄Se has rearranged, moving an atom of Se by 1.8 Å. Its bare levels are that slab's, and the work is measured against it."]}, "run_times": ["structure search with the learned potential PET-MAD and D3 (179 atoms): 467 s on 16 vCPUs (AMD EPYC).", "r²SCAN+rVV10 potentials and edges of a bulk crystal in our DFT code (13 atoms): 6 s on 16 vCPUs (AMD EPYC).", "HSE06 band edges of a bulk crystal in our DFT code (13 atoms): 21 s on 16 vCPUs (AMD EPYC).", "r²SCAN+rVV10 relaxation of a slab in our DFT code, 5 runs (75 to 179 atoms): 169 to 2,920 s each on 16 vCPUs (AMD EPYC, Intel Xeon).", "r²SCAN+rVV10 single point of a slab in our DFT code, 5 runs (75 to 179 atoms): 130 to 929 s each on 16 vCPUs (Intel Xeon)."]}